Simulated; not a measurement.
{"film": "amorphous In–Zn oxide (In:Zn = 5:1)", "defect": "an added N₂ molecule", "series": "N₂ molecules in amorphous In–Zn oxide (In:Zn = 5:1), from site to site", "method": "Plane-wave PAW DFT in our DFT code, at the one k-point (¼, ¼, ¼) and at the film's own fixed lattice. r²SCAN found the structures, with the middle of a smooth cutoff at 330 eV in the searches and then at 540 eV. HSE06, DD-PBE0 and HISS are single points at those structures, at 510 eV. DD-PBE0 has 1/ε∞ = 0.244 of exact exchange, by the film's calculated ε∞, and HISS is a double range-separated hybrid. An even number of electrons was relaxed without spin, and then tested for a lower magnetic state in r²SCAN, but not in the hybrids. \"HSE06, relaxed\" is no single point, but has each structure converged again in HSE06. At each charge DFT relaxed starting structures about the site. Where a first round of those gave a form of the wanted sort, with an even number of electrons, a learned potential proposed more. The lowest form of that sort was taken, which needn't be the lowest in the cell. Where hops were searched, it then settled, step by step, into any lower minimum that it reaches with its charge kept, either over less than 0.2 eV or, if that minimum is no hop away, by a way no higher than its lowest hop. The film wasn't annealed about it. Only whole, neutral N₂ was searched. The first starts lay within about 3.5 Å of the chosen O, and were followed wherever they relaxed to. No dispersion correction was added, which would lower a molecule's energy in the film. Its turning and rattling are treated as harmonic vibrations, which is crude in a wide void. A hop moves the defect by over 1.5 Å, or changes which anions are bonded to each other. It keeps its charge all the way, and in r²SCAN has a barrier back of at least 0.15 eV. Ways on which the charge leaves for a band weren't aimed at, and don't count. A hop may only cross the void that it's in, and leaving that can take several times as much, so the lowest doesn't show how mobile it is. It starts beside its cell's widest void, so the barriers to leaving that are probably higher than those between narrower places. A hop's barrier is r²SCAN's highest saddle over the start, with no zero-point energy or correction for images. Where it has several, those within 0.1 eV of that one were tested too, and some lower ones, as where its prefactor is large. Its rate adds the waiting time over any of them that lengthens the wait by a quarter or more in some method. An untested one may still be the slowest. A rate is along that one way, and counts no time in any minimum but the start. A hop's end may fall further. A single hop may be undone, so these aren't the activation energies of diffusion. Climbing-image nudged elastic bands (NEBs) ran towards the likeliest neighbouring minima. A saddle was sought at each hump, and any that converged was relaxed down both sides, until saddles, or NEBs with no hump, joined the two ends, or a few rounds had run. The lowest hops found are given, with each sort of end in turn. Rates are from harmonic transition-state theory with quantum modes and no thermal expansion, times Skodje and Truhlar's tunnelling factor for a parabolic barrier. A prefactor is one saddle's rate divided by exp(−barrier/kT), so it includes the zero-point energy, which the barrier leaves out. Every method's rate has r²SCAN's prefactor, in which any other mode within 15 cm⁻¹ of zero counts as 15. The modes are the whole cell's, at the lower cutoff. Structures and charges are r²SCAN's. A way that was still unjoined after a few rounds of NEBs was dropped, unless those put it under every joined hop, in which case more were run. In, Ga and Zn count as bonded to O, F or N within 2.65, 2.35 and 2.5 Å, and to Cl within 0.35 more. Two anions are bonded within 2.1 Å, or 2.3 with Cl. A metal's count of O leaves out an added O₂. Its bond to O is broken or made if it passes that length by 0.15 Å on both sides.", "film's_making": "The film is modelled by 7 cubic, periodic and stoichiometric cells of 174 atoms, with no surface and no hydrogen of their own. A learned potential cooled each from a melt, at 30 K/ps from 1,900 to 700 K, at no pressure. Most compositions were cooled more slowly, but those like this one then tend to crystallise. 1 more of this film's cells was dropped for beginning to crystallise. r²SCAN relaxed the cells to zero pressure, though a cube keeps a shear stress of about 1 GPa, and aged them: it put a vacancy (neutral, and +2) or a proton at each O, or a hydride beside each metal atom, relaxed, undid that and relaxed again, and kept any form that was over 0.04 eV lower with no O–O or metal–metal bond. A wider search can still find lower ones. A sputtered or ALD film isn't made so, and its structure may differ.", "known_errors": "At 14 sites of seven such defects in two compositions, r²SCAN's search was repeated with about twice the starts and paths. Two, of F and Cl in an O's place, found lower starts and hadn't ended. Of the others' 14 lowest barriers, eight stayed within 0.05 eV, and six fell, by 3 to 23%, so a lower hop is often missed. Converged again in cells four times as large, in r²SCAN at the lower cutoff, 13 barriers moved by 0.06 eV (root mean square; 4% of their mean), and one of them by about 20%. Another, which moves 26 atoms, didn't converge there. At the same structures, 94 r²SCAN barriers, none of them O₂'s, differed in VASP by 0.05 eV (root mean square; 4% of their mean), and the oxide ion's by 9%. Against the RPA at the same structures, 131 barriers of F, Cl, N₂ and the oxide ion differed by 8% in r²SCAN, 4% in HSE06, 5% in DD-PBE0 and 14% in HISS (root mean squares, over their mean of 1.3 eV). These defects' prefactors weren't tested, and nor was the harmonic approximation.", "lab_check": "We know of no measured barrier or rate that is surely this defect's, so these values are unchecked.", "cell": {"atoms": "In60 Zn12 O102", "side_Å": 13.24, "film's_density_g/cm³": 6.63}, "site": "cell 3, site 105, an O that was chosen beside its cell's widest void", "charges": [{"charge": "0", "start": {"it_is": "an N₂ molecule", "bonds": ["N–N at 1.099 Å"], "its_anions": [{"atom": "N", "its_metals_(and_how_many_O_each_has)": "In at 2.53 Å (4 O)", "Bader_charge_e": -0.13}, {"atom": "N", "its_metals_(and_how_many_O_each_has)": "In at 2.57 Å (4 O)", "Bader_charge_e": 0.0}]}, "search": "12 relaxations at neighbouring places, 23 NEBs and 19 saddles, some of which may be the same", "hops": [{"hop": "N₂ moves to another place", "its_move_Å": 4.48, "saddles_on_the_way": 4, "film's_change": {"furthest_move": "N by 4.59 Å", "move_over_0.5_Å": "2 N, 8 O, 3 In and 1 Zn", "bonds_broken": "7 In–O and 1 Zn–O", "bonds_made": "8 In–O and 1 Zn–O"}, "saddle": {"its_unstable_mode_moves_most": "N", "bonds": ["N–N at 1.098 Å"], "its_anions": [{"atom": "N", "its_metals_(and_how_many_O_each_has)": "In at 2.40 Å (5 O)", "Bader_charge_e": -0.06}, {"atom": "N", "its_metals_(and_how_many_O_each_has)": "none", "Bader_charge_e": -0.02}], "atoms_within_3.5_Å_of_the_moving_N_xyz": "N 0.00 0.00 0.00; N -0.26 0.28 -1.03; In -1.70 -1.61 0.54; O -0.65 2.49 0.09; O -0.73 -2.13 -1.43; O 2.50 -0.02 1.04; O 2.00 0.94 -1.84; O -2.10 -0.14 1.98; In 1.22 2.63 -0.67; Zn 0.66 -1.64 -2.79; Zn 0.55 -3.33 -0.49; In 3.28 -0.45 -0.92", "imaginary_wavenumber_cm⁻¹": 104}, "end": {"it_is": "an N₂ molecule", "bonds": ["N–N at 1.100 Å"], "its_anions": [{"atom": "N", "its_metals_(and_how_many_O_each_has)": "In at 2.55 Å (5 O)", "Bader_charge_e": -0.03}, {"atom": "N", "its_metals_(and_how_many_O_each_has)": "In at 2.56 Å (5 O)", "Bader_charge_e": -0.11}]}, "end_over_the_start_eV": {"r²SCAN": 1.04, "HSE06": 0.96, "DD-PBE0": 0.97, "HISS": 0.93}, "barrier_eV": {"r²SCAN": 1.49, "HSE06": 1.31, "DD-PBE0": 1.32, "HISS": 1.2}, "barrier's_range_across_methods": {"eV": 0.3, "percent_of_their_mean": 22}, "zero-point_change_eV": 0.08, "rates": {"100 °C": {"prefactor_THz": 0.023, "log10_of_the_rate_per_second": {"r²SCAN": -9.8, "HSE06": -7.3, "DD-PBE0": -7.5, "HISS": -5.8}, "range_in_decades": 4.0}, "250 °C": {"prefactor_THz": 0.031, "log10_of_the_rate_per_second": {"r²SCAN": -3.9, "HSE06": -2.1, "DD-PBE0": -2.3, "HISS": -1.1}, "range_in_decades": 2.8}, "400 °C": {"prefactor_THz": 0.035, "log10_of_the_rate_per_second": {"r²SCAN": -0.6, "HSE06": 0.7, "DD-PBE0": 0.6, "HISS": 1.6}, "range_in_decades": 2.2}}, "notes": ["At the end, relaxing in HSE06 led to another structure, with a move of 0.5 Å, so that has no value.", "Much of the cell rearranges on the way, so its barrier and prefactor may depend strongly on the cell's size."]}], "barriers_of_the_other_hops_that_were_found,_in_r²SCAN_at_the_lower_cutoff_eV": [1.55, 1.69], "notes": ["At the start, relaxing in HSE06 led to another structure, with a move of 0.5 Å, so that has no value."]}], "note_on_the_runs": "A run of rough relaxations has up to four, with the time of all and the steps of the longest.", "run_times": ["rough r²SCAN relaxations of a search, in our DFT code, 3 runs (176 atoms): 796 to 906 s each on 4 vCPUs (AMD EPYC).", "rough r²SCAN bands, with their saddles and descents, in our DFT code, 23 runs (176 atoms): 236 to 7,971 s each on 4 vCPUs (AMD EPYC, AMD EPYC 9755, Intel Xeon).", "r²SCAN saddle search and single point, in our DFT code (176 atoms): 275 s on 8 vCPUs (AMD EPYC).", "single points in HSE06, DD-PBE0, HISS, with the search for lower states, in our DFT code, 2 runs (176 atoms): 40 to 41 s each on one H100.", "HSE06 saddle search and single point, in our DFT code (176 atoms): 37 s on one H100.", "r²SCAN relaxation and single point, in our DFT code (176 atoms): 339 s on 8 vCPUs (Intel Xeon).", "HSE06 relaxation and single point, in our DFT code (176 atoms): 29 s on one H100.", "the whole cell's rough r²SCAN force constants, by finite differences, in our DFT code, 2 runs (176 atoms): 219 to 262 s each on one H100."]}